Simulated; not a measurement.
{"material": "I4₁/amd Sn(101) on R-3m NaN₃(01-12)", "family": "metals on semiconductors and insulators", "design": {"substrate": "NaN3", "film": "Sn", "fit": 1}, "method": "One abrupt interface between two stoichiometric slabs in vacuum, at 0 K, with the film strained to the substrate. Indices are on the axes of each space group's standard setting. Each crystal was relaxed beforehand in r²SCAN+rVV10 in VASP. The learned potential PET-MAD ranked its faces and endings, and with D3 chose the arrangement, and but for magnetic metals and some other magnets set the film's thinning and inner displacements and each slab's far face, which DFT holds as they are. r²SCAN+rVV10 in our DFT code (PAW, 480 eV, dipole correction) relaxed up to 6 Å on each side of the interface, and the same atoms of each slab alone, for up to three pairs of endings. The values are those of the pair with the highest work of separation less the cost of its two cuts, which is the potential's less what the bare slabs gain in DFT. Band edges are those of the unstrained bulk crystals in HSE06, plus any spin–orbit shift from r²SCAN in VASP, lined up by the atoms' potentials in each slab's middle, and followed to the interface along any field there.", "check_against_measurements": {"summary": "The barriers were compared with published measurements on 249 pairs, whatever face was measured and with a pair's two barriers related by its measured gap, and were 0.45 eV off for electrons and 0.53 for holes (root mean square), with the largest misses on wide gaps. Their differences between two substrates under one metal beat predicting none, though for electrons only narrowly without the gaps of over 5 eV, but those between two metals on one substrate didn't: they were 0.44 eV off against 0.38, though 70% of those measured at 0.2 eV or more had the right sign. The works were compared with those of 62 pairs, mostly from liquid drops on ceramics or glass and then raised by 28% (the median by which the solid metals' calculated surface energies exceed their liquids' measured surface tensions), and were 0.76 J/m² too high on average, most of all on nitrides, SiC and diamond, and their differences were worse than predicting none (1.04 against 0.54 J/m²). The dipole is unchecked. Where two metals' barriers were calculated to differ by 0.65 eV or more, the measured difference was typically a third of that, so a ranking of metals is the calculation's, and may not hold in real contacts. The 25 electron barriers that were calculated at 0.6 eV or less, with 1.5 eV or more for holes, were 0.5 eV too low on average. About a fifth of the library was added after this comparison: most of its magnets, ordered alloys and semimetals, every crystal of over 24 atoms, and those with Pr, Nd or a noble gas. Eleven electron barriers with those metals, seven of them Cr's, were then 0.77 eV off, or 0.43 without Cr on BN, which was 2.2 eV too low. Three more were stopped unfinished.", "properties": {"electron barrier": {"bar": "missed, with an error in a change of substrate of 0.63 eV, against a bar of 0.40 and 1.31 for predicting no change", "least_change_taken_as_resolved": "0.65 eV"}, "hole barrier": {"bar": "missed, with an error in a change of substrate of 0.80 eV, against a bar of 0.40 and 1.71 for predicting no change", "least_change_taken_as_resolved": "0.8 eV"}}, "failed": {"a barrier's change between two metals on one substrate": "an error of 0.44 eV, against a bar of 0.40 and 0.38 for predicting no change", "work of separation": "an error in a change of 1.04 J/m², against a bar of 0.45 and 0.54 for predicting no change"}}, "known_limit": "Against measurements of liquid metals on crystals with a gap, this method's works of separation did worse than predicting no change. They are those of ideal, clean faces, and can be many times the measured ones, above all on diamond, SiC and nitrides. Our DFT code often warns that a k-mesh, which is shifted off Γ, lacks the crystal's symmetry. For 107 bulk crystals with that warning, the HSE06 gaps were within 0.1 eV of VASP's. Its effect on the slabs is untested.", "warnings": ["Nothing tests how far the two crystals would react in time, or whether this interface could be grown. Other faces, endings or oxygen contents can give very different values."], "substrate": {"formula": "NaN3", "space_group": "R-3m", "lattice_lengths_A": [3.551, 3.551, 15.253], "face": "(01-12)", "cells_in_the_ending": 1, "outer_planes_before_relaxing": "N, NaN at 0.4 Å, N at 0.9 Å, N at 2.9 Å", "on_the_relaxed_bare_face": "each element's outermost atom lies at a depth of 0.0 Å for N and 0.3 Å for Na", "hse06_gap_eV": 5.24, "r2scan_rvv10_gap_without_spin_orbit_coupling_eV": 4.34, "spin_orbit_coupling_included": false, "bare_ionisation_energy_eV": 5.93, "bare_electron_affinity_eV": 0.69}, "film": {"formula": "Sn", "space_group": "I4_1/amd", "lattice_lengths_A": [5.836, 5.836, 3.185], "face": "(101)", "cells_in_the_ending": 1, "outer_planes_before_relaxing": "Sn, Sn at 0.7 Å, Sn at 2.8 Å", "note": "The lattice lengths are the unstrained crystal's, and the bare levels the strained film's.", "bare_work_function_eV": 4.07}, "fit": "5 cells of Sn(101) on 5 of NaN₃(01-12), with [10-1] along [20-2-1], in 97.3 Å² and 190 atoms; the film is strained by +2.2% and −1.8% in the plane and +0.5% along its normal", "values": {"electron_barrier_eV": 2.92, "hole_barrier_eV": 2.31, "work_of_separation_J_per_m2": 0.28, "shortest_distance_across_A": 2.97, "interface_dipole_eV": 0.45}, "standard_errors": {}, "definitions": {"electron_barrier_eV": "The substrate's conduction edge less the Fermi level.", "hole_barrier_eV": "The Fermi level less the substrate's valence edge.", "work_of_separation_J_per_m2": "The energy to part the interface into two relaxed slabs, with the film still strained.", "shortest_distance_across_A": "The shortest distance between an atom of the substrate and one of the film.", "interface_dipole_eV": "How far joining raises the film's levels against the substrate's, from where a common vacuum level puts them."}, "search": ["the learned potential PET-MAD, with D3's dispersion, relaxed 32 placings, and has a work of separation of 0.28 J/m² for this one", "NaN₃ ends, before relaxing and in one cell of its face, in N, NaN at 0.4 Å, N at 0.9 Å, N at 2.9 Å", "Sn ends, before relaxing and in one cell of its face, in Sn, Sn at 0.7 Å, Sn at 2.8 Å"], "other_endings": [], "bonding": "shortest distance across 2.97 Å (Sn–N, the film's atom first); contacts within 1.17 times their covalent radii and 0.7 Å of both atoms' shortest: Sn–Na 2.1 per nm² at 3.53–3.55 Å", "structure": {"cell_A": [[3.551, 5.482, 0.0], [-14.206, 5.482, 0.0], [0.0, 0.0, 46.08]], "symbols": "N Na N N N Na N N N Na N N N Na N N N Na N N N Na N N N Na N N N Na N N N Na N N N Na N N N Na N N N Na N N N Na N N N Na N N N Na N N N Na N N N Na N N N Na N N N Na N N N Na N N N Na N N N Na N N N Na N N N Na N N N Na N N N Na N N N Na N N N Na N N N Na N N N Na N N N Na N N N Na N N N Na N N N Na N N N Na N N Sn Sn Sn Sn Sn Sn Sn Sn Sn Sn Sn Sn Sn Sn Sn Sn Sn Sn Sn Sn Sn Sn Sn Sn Sn Sn Sn Sn Sn Sn Sn Sn Sn Sn Sn Sn Sn Sn Sn Sn Sn Sn Sn Sn Sn Sn Sn Sn Sn Sn", "substrate_atoms": 140, "positions_from_the_learned_potential_A": [[-8.89, 7.84, 7.12], [-10.66, 9.43, 7.45], [-8.89, 6.71, 7.41], [-8.88, 5.57, 7.7], [-10.67, 9.05, 9.89], [-12.43, 5.21, 10.23], [-10.66, 7.95, 10.27], [-10.65, 6.84, 10.66], [-8.88, 10.2, 12.67], [-10.65, 6.36, 13.11], [-8.88, 9.1, 13.11], [-8.88, 8.01, 13.55], [-10.65, 5.87, 15.52], [-8.88, 7.51, 15.96], [-10.65, 10.25, 15.96], [-10.65, 9.16, 16.4], [-8.88, 7.02, 18.37], [-10.65, 8.66, 18.81], [-8.88, 5.92, 18.81], [-12.43, 4.83, 19.25], [-10.67, 8.17, 21.28], [-8.89, 9.82, 21.66], [-10.66, 7.07, 21.67], [-10.65, 5.96, 22.06], [-8.89, 9.43, 24.2], [-10.67, 5.57, 24.46], [-8.88, 8.29, 24.48], [-8.87, 7.16, 24.77], [-5.34, 7.84, 7.12], [-7.11, 9.43, 7.45], [-5.34, 6.71, 7.41], [-5.33, 5.57, 7.7], [-7.11, 9.05, 9.89], [-8.88, 5.21, 10.23], [-7.11, 7.95, 10.27], [-7.1, 6.84, 10.66], [-8.88, 4.72, 12.67], [-7.1, 6.36, 13.11], [-8.88, 3.62, 13.11], [-5.33, 8.01, 13.55], [-7.1, 5.87, 15.52], [-5.33, 7.51, 15.96], [-10.65, 4.77, 15.96], [-7.1, 9.16, 16.4], [-5.33, 7.02, 18.37], [-7.1, 8.66, 18.81], [-5.33, 5.92, 18.81], [-8.88, 4.83, 19.25], [-7.11, 8.17, 21.29], [-8.88, 4.34, 21.66], [-7.1, 7.07, 21.7], [-7.09, 5.97, 22.11], [-8.9, 3.84, 24.31], [-7.15, 5.55, 24.5], [-5.33, 8.22, 24.68], [-5.32, 7.1, 25.05], [-5.34, 2.36, 7.12], [-7.11, 3.95, 7.45], [-1.79, 6.71, 7.41], [-1.78, 5.57, 7.7], [-7.11, 3.57, 9.89], [-5.33, 5.21, 10.23], [-3.56, 7.95, 10.27], [-3.55, 6.84, 10.66], [-5.33, 4.72, 12.67], [-3.55, 6.36, 13.11], [-5.33, 3.62, 13.11], [-5.33, 2.53, 13.55], [-3.55, 5.87, 15.52], [-1.78, 7.51, 15.96], [-7.1, 4.77, 15.96], [-7.1, 3.68, 16.4], [-1.78, 7.02, 18.37], [-7.1, 3.18, 18.81], [-1.78, 5.92, 18.81], [-5.33, 4.83, 19.25], [-3.55, 8.2, 21.28], [-5.31, 4.36, 21.65], [-3.55, 7.11, 21.7], [-3.54, 6.02, 22.12], [-5.33, 3.94, 24.17], [-3.49, 5.59, 24.49], [-5.29, 2.85, 24.57], [-1.69, 7.24, 25.02], [-12.44, 7.84, 7.12], [-0.01, 3.95, 7.45], [-12.44, 6.71, 7.41], [-12.44, 5.57, 7.7], [-0.01, 3.57, 9.89], [1.77, 5.21, 10.23], [-0.0, 2.47, 10.27], [0.0, 1.36, 10.66], [1.78, 4.72, 12.67], [0.0, 0.88, 13.11], [1.78, 3.62, 13.11], [-12.43, 8.01, 13.55], [0.0, 0.38, 15.52], [-12.43, 7.51, 15.96], [0.0, 4.77, 15.96], [0.0, 3.68, 16.4], [-12.43, 7.02, 18.37], [0.0, 3.18, 18.81], [-12.43, 5.92, 18.81], [1.78, 4.83, 19.25], [-0.01, 2.71, 21.28], [1.78, 4.35, 21.67], [0.0, 1.6, 21.67], [0.02, 0.5, 22.06], [1.78, 3.92, 24.23], [0.01, 0.1, 24.47], [1.8, 2.8, 24.58], [-12.4, 7.17, 24.96], [-1.79, 2.36, 7.12], [-3.56, 3.95, 7.45], [-1.79, 1.23, 7.41], [1.77, 5.57, 7.7], [-3.56, 3.57, 9.89], [-1.78, 5.21, 10.23], [-3.56, 2.47, 10.27], [0.0, 6.84, 10.66], [-1.78, 4.72, 12.67], [0.0, 6.36, 13.11], [-1.78, 3.62, 13.11], [-1.78, 2.53, 13.55], [0.0, 5.87, 15.52], [-1.78, 2.03, 15.96], [-3.55, 4.77, 15.96], [-3.55, 3.68, 16.4], [-1.78, 1.53, 18.37], [-3.55, 3.18, 18.81], [1.78, 5.92, 18.81], [-1.78, 4.83, 19.25], [-3.55, 2.71, 21.29], [-1.77, 4.36, 21.67], [-3.55, 1.61, 21.68], [-0.01, 5.99, 22.08], [-1.77, 3.98, 24.22], [0.03, 5.57, 24.48], [-1.77, 2.83, 24.48], [-1.76, 1.7, 24.75], [-2.83, 5.04, 38.97], [-4.74, 2.09, 38.73], [-3.73, 3.67, 36.33], [-2.07, 6.23, 36.03], [-4.55, 2.4, 33.62], [-2.93, 4.9, 33.06], [-1.89, 6.5, 30.64], [-3.79, 3.57, 30.42], [-2.83, 5.04, 27.97], [-4.72, 2.1, 27.63], [-7.81, 8.33, 38.97], [-9.71, 5.38, 38.73], [-8.7, 6.96, 36.33], [-7.04, 9.52, 36.03], [-9.52, 5.69, 33.62], [-7.9, 8.19, 33.06], [-10.4, 4.32, 30.61], [-8.74, 6.89, 30.37], [-7.74, 8.44, 27.94], [-9.61, 5.49, 27.77], [-7.1, 3.94, 38.97], [-5.45, 6.48, 38.73], [-4.44, 8.05, 36.33], [-6.33, 5.13, 36.03], [-5.26, 6.78, 33.62], [-7.19, 3.8, 33.06], [-6.17, 5.38, 30.63], [-4.49, 7.96, 30.41], [-6.99, 4.04, 27.94], [-5.34, 6.69, 27.63], [1.43, 6.13, 38.97], [-0.48, 3.19, 38.73], [0.53, 4.77, 36.33], [-1.36, 1.84, 36.03], [-0.28, 3.5, 33.62], [1.33, 6.0, 33.06], [-1.15, 2.15, 30.62], [0.5, 4.71, 30.36], [1.51, 6.27, 27.93], [-0.37, 3.36, 27.74], [-12.07, 7.23, 38.97], [-10.42, 9.77, 38.73], [-12.96, 5.86, 36.33], [-11.31, 8.42, 36.03], [-10.23, 10.07, 33.62], [-12.16, 7.09, 33.06], [-11.1, 8.72, 30.62], [-13.0, 5.79, 30.36], [-12.03, 7.28, 27.82], [-10.38, 9.82, 27.73]], "relaxed_positions_A": [[-8.89, 7.84, 7.12], [-10.66, 9.43, 7.45], [-8.89, 6.71, 7.41], [-8.88, 5.57, 7.7], [-10.67, 9.05, 9.89], [-12.43, 5.21, 10.23], [-10.66, 7.95, 10.27], [-10.65, 6.84, 10.66], [-8.88, 10.2, 12.67], [-10.65, 6.36, 13.11], [-8.88, 9.1, 13.11], [-8.88, 8.01, 13.55], [-10.65, 5.87, 15.52], [-8.88, 7.51, 15.96], [-10.65, 10.25, 15.96], [-10.65, 9.16, 16.4], [-8.88, 7.02, 18.37], [-10.65, 8.66, 18.81], [-8.88, 5.92, 18.81], [-12.43, 4.83, 19.25], [-10.67, 8.2, 21.28], [-8.89, 9.84, 21.67], [-10.66, 7.09, 21.65], [-10.66, 5.98, 22.02], [-8.91, 9.51, 24.18], [-10.69, 5.62, 24.45], [-8.91, 8.35, 24.42], [-8.9, 7.21, 24.68], [-5.34, 7.84, 7.12], [-7.11, 9.43, 7.45], [-5.34, 6.71, 7.41], [-5.33, 5.57, 7.7], [-7.11, 9.05, 9.89], [-8.88, 5.21, 10.23], [-7.11, 7.95, 10.27], [-7.1, 6.84, 10.66], [-8.88, 4.72, 12.67], [-7.1, 6.36, 13.11], [-8.88, 3.62, 13.11], [-5.33, 8.01, 13.55], [-7.1, 5.87, 15.52], [-5.33, 7.51, 15.96], [-10.65, 4.77, 15.96], [-7.1, 9.16, 16.4], [-5.33, 7.02, 18.37], [-7.1, 8.66, 18.81], [-5.33, 5.92, 18.81], [-8.88, 4.83, 19.25], [-7.11, 8.2, 21.28], [-8.88, 4.36, 21.68], [-7.11, 7.09, 21.67], [-7.11, 5.99, 22.06], [-8.91, 3.99, 24.22], [-7.13, 5.62, 24.51], [-5.35, 8.33, 24.52], [-5.34, 7.2, 24.84], [-5.34, 2.36, 7.12], [-7.11, 3.95, 7.45], [-1.79, 6.71, 7.41], [-1.78, 5.57, 7.7], [-7.11, 3.57, 9.89], [-5.33, 5.21, 10.23], [-3.56, 7.95, 10.27], [-3.55, 6.84, 10.66], [-5.33, 4.72, 12.67], [-3.55, 6.36, 13.11], [-5.33, 3.62, 13.11], [-5.33, 2.53, 13.55], [-3.55, 5.87, 15.52], [-1.78, 7.51, 15.96], [-7.1, 4.77, 15.96], [-7.1, 3.68, 16.4], [-1.78, 7.02, 18.37], [-7.1, 3.18, 18.81], [-1.78, 5.92, 18.81], [-5.33, 4.83, 19.25], [-3.55, 8.23, 21.27], [-5.32, 4.38, 21.67], [-3.55, 7.12, 21.66], [-3.56, 6.02, 22.06], [-5.33, 4.04, 24.17], [-3.53, 5.66, 24.49], [-5.31, 2.91, 24.48], [-1.74, 7.27, 24.83], [-12.44, 7.84, 7.12], [-0.01, 3.95, 7.45], [-12.44, 6.71, 7.41], [-12.44, 5.57, 7.7], [-0.01, 3.57, 9.89], [1.77, 5.21, 10.23], [-0.0, 2.47, 10.27], [0.0, 1.36, 10.66], [1.78, 4.72, 12.67], [0.0, 0.88, 13.11], [1.78, 3.62, 13.11], [-12.43, 8.01, 13.55], [0.0, 0.38, 15.52], [-12.43, 7.51, 15.96], [0.0, 4.77, 15.96], [0.0, 3.68, 16.4], [-12.43, 7.02, 18.37], [0.0, 3.18, 18.81], [-12.43, 5.92, 18.81], [1.78, 4.83, 19.25], [-0.01, 2.74, 21.28], [1.76, 4.37, 21.68], [-0.0, 1.62, 21.64], [0.01, 0.51, 22.0], [1.77, 4.04, 24.19], [-0.01, 0.17, 24.45], [1.77, 2.89, 24.44], [-12.43, 7.24, 24.71], [-1.79, 2.36, 7.12], [-3.56, 3.95, 7.45], [-1.79, 1.23, 7.41], [1.77, 5.57, 7.7], [-3.56, 3.57, 9.89], [-1.78, 5.21, 10.23], [-3.56, 2.47, 10.27], [0.0, 6.84, 10.66], [-1.78, 4.72, 12.67], [0.0, 6.36, 13.11], [-1.78, 3.62, 13.11], [-1.78, 2.53, 13.55], [0.0, 5.87, 15.52], [-1.78, 2.03, 15.96], [-3.55, 4.77, 15.96], [-3.55, 3.68, 16.4], [-1.78, 1.53, 18.37], [-3.55, 3.18, 18.81], [1.78, 5.92, 18.81], [-1.78, 4.83, 19.25], [-3.55, 2.74, 21.28], [-1.78, 4.38, 21.68], [-3.56, 1.63, 21.65], [-0.02, 6.0, 22.02], [-1.78, 4.07, 24.18], [0.0, 5.64, 24.49], [-1.78, 2.91, 24.37], [-1.78, 1.76, 24.58], [-2.81, 5.02, 38.89], [-4.72, 2.08, 38.65], [-3.71, 3.65, 36.25], [-2.05, 6.21, 35.95], [-4.52, 2.38, 33.54], [-2.91, 4.88, 32.98], [-1.82, 6.52, 30.69], [-3.71, 3.6, 30.32], [-2.73, 5.1, 27.9], [-4.68, 2.11, 27.77], [-7.78, 8.31, 38.89], [-9.69, 5.37, 38.65], [-8.68, 6.94, 36.25], [-7.02, 9.5, 35.95], [-9.5, 5.67, 33.54], [-7.88, 8.17, 32.98], [-10.35, 4.32, 30.66], [-8.68, 6.89, 30.32], [-7.69, 8.44, 27.91], [-9.61, 5.42, 27.81], [-7.07, 3.92, 38.89], [-5.43, 6.46, 38.65], [-4.42, 8.04, 36.25], [-6.31, 5.12, 35.95], [-5.23, 6.77, 33.54], [-7.17, 3.79, 32.98], [-6.09, 5.42, 30.67], [-4.41, 7.98, 30.32], [-6.95, 4.06, 27.9], [-5.36, 6.58, 27.75], [1.45, 6.12, 38.89], [-0.46, 3.17, 38.65], [0.56, 4.75, 36.25], [-1.34, 1.83, 35.95], [-0.26, 3.48, 33.54], [1.36, 5.98, 32.98], [-1.11, 2.13, 30.66], [0.56, 4.7, 30.29], [1.55, 6.26, 27.88], [-0.38, 3.25, 27.77], [-12.05, 7.21, 38.89], [-10.4, 9.75, 38.65], [-12.94, 5.85, 36.25], [-11.28, 8.41, 35.95], [-10.21, 10.06, 33.54], [-12.14, 7.08, 32.98], [-11.06, 8.71, 30.66], [-12.94, 5.78, 30.31], [-11.96, 7.32, 27.87], [-10.34, 9.79, 27.77]], "largest_force_eV_per_A": 0.243}, "run_times": ["structure search with the learned potential PET-MAD and D3 (190 atoms): 629 s on 16 vCPUs (AMD EPYC).", "r²SCAN+rVV10 potentials and edges of a bulk crystal in our DFT code (4 atoms): 3 s on 16 vCPUs (AMD EPYC).", "HSE06 band edges of a bulk crystal in our DFT code (4 atoms): 7 s on 16 vCPUs (AMD EPYC).", "r²SCAN+rVV10 relaxation of a slab in our DFT code, 3 runs (50 to 190 atoms): 96 to 1,524 s each on 16 vCPUs (AMD EPYC).", "r²SCAN+rVV10 single point of a slab in our DFT code, 3 runs (50 to 190 atoms): 129 to 243 s each on 16 vCPUs (AMD EPYC, Intel Xeon)."]}